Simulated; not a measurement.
{"material": "P6₃/mmc Ta₄AlC₃(0001) on R-3m B₆P(01-12)", "family": "metals on semiconductors and insulators", "design": {"substrate": "B6P", "film": "Ta4AlC3", "fit": 1}, "method": "One abrupt interface between two stoichiometric slabs in vacuum, at 0 K, with the film strained to the substrate. Indices are on the axes of each space group's standard setting. Each crystal was relaxed beforehand in r²SCAN+rVV10 in VASP. The learned potential PET-MAD ranked its faces and endings, and with D3 chose the arrangement, and but for magnetic metals and some other magnets set the film's thinning and inner displacements and each slab's far face, which DFT holds as they are. r²SCAN+rVV10 in our DFT code (PAW, 480 eV, dipole correction) relaxed up to 6 Å on each side of the interface, and the same atoms of each slab alone, for up to three pairs of endings. The values are those of the pair with the highest work of separation less the cost of its two cuts, which is the potential's less what the bare slabs gain in DFT. Band edges are those of the unstrained bulk crystals in HSE06, plus any spin–orbit shift from r²SCAN in VASP, lined up by the atoms' potentials in each slab's middle, and followed to the interface along any field there.", "check_against_measurements": {"summary": "The barriers were compared with published measurements on 249 pairs, whatever face was measured and with a pair's two barriers related by its measured gap, and were 0.45 eV off for electrons and 0.53 for holes (root mean square), with the largest misses on wide gaps. Their differences between two substrates under one metal beat predicting none, though for electrons only narrowly without the gaps of over 5 eV, but those between two metals on one substrate didn't: they were 0.44 eV off against 0.38, though 70% of those measured at 0.2 eV or more had the right sign. The works were compared with those of 62 pairs, mostly from liquid drops on ceramics or glass and then raised by 28% (the median by which the solid metals' calculated surface energies exceed their liquids' measured surface tensions), and were 0.76 J/m² too high on average, most of all on nitrides, SiC and diamond, and their differences were worse than predicting none (1.04 against 0.54 J/m²). The dipole is unchecked. Where two metals' barriers were calculated to differ by 0.65 eV or more, the measured difference was typically a third of that, so a ranking of metals is the calculation's, and may not hold in real contacts. The 25 electron barriers that were calculated at 0.6 eV or less, with 1.5 eV or more for holes, were 0.5 eV too low on average. About a fifth of the library was added after this comparison: most of its magnets, ordered alloys and semimetals, every crystal of over 24 atoms, and those with Pr, Nd or a noble gas. Eleven electron barriers with those metals, seven of them Cr's, were then 0.77 eV off, or 0.43 without Cr on BN, which was 2.2 eV too low. Three more were stopped unfinished.", "properties": {"electron barrier": {"bar": "missed, with an error in a change of substrate of 0.63 eV, against a bar of 0.40 and 1.31 for predicting no change", "least_change_taken_as_resolved": "0.65 eV"}, "hole barrier": {"bar": "missed, with an error in a change of substrate of 0.80 eV, against a bar of 0.40 and 1.71 for predicting no change", "least_change_taken_as_resolved": "0.8 eV"}}, "failed": {"a barrier's change between two metals on one substrate": "an error of 0.44 eV, against a bar of 0.40 and 0.38 for predicting no change", "work of separation": "an error in a change of 1.04 J/m², against a bar of 0.45 and 0.54 for predicting no change"}}, "known_limit": "Against measurements of liquid metals on crystals with a gap, this method's works of separation did worse than predicting no change. They are those of ideal, clean faces, and can be many times the measured ones, above all on diamond, SiC and nitrides.", "warnings": ["Nothing tests how far the two crystals would react in time, or whether this interface could be grown. Other faces, endings or oxygen contents can give very different values."], "substrate": {"formula": "B6P", "space_group": "R-3m", "lattice_lengths_A": [5.972, 5.972, 11.814], "face": "(01-12)", "cells_in_the_ending": 1, "outer_planes_before_relaxing": "B₃, P at 0.7 Å, B₃ at 1.1 Å, B₃ at 1.7 Å", "on_the_relaxed_bare_face": "each element's outermost atom lies at a depth of 0.0 Å for B and 0.4 Å for P", "hse06_gap_eV": 3.2, "r2scan_rvv10_gap_without_spin_orbit_coupling_eV": 2.64, "spin_orbit_coupling_included": false, "bare_ionisation_energy_eV": 6.59, "bare_electron_affinity_eV": 3.39}, "film": {"formula": "Ta4AlC3", "space_group": "P6_3/mmc", "lattice_lengths_A": [3.118, 3.118, 24.13], "face": "(0001)", "cells_in_the_ending": 1, "outer_planes_before_relaxing": "Ta, C at 1.2 Å, Ta at 2.5 Å", "on_the_relaxed_bare_face": "each element's outermost atom lies at a depth of 0.0 Å for Ta, 1.2 Å for C and 10.1 Å for Al", "note": "The lattice lengths are the unstrained crystal's, and the bare levels the strained film's.", "bare_work_function_eV": 4.95}, "fit": "4 cells of Ta₄AlC₃(0001) on 1 of B₆P(01-12), with [1-100] along [01-1-1], in 31.3 Å² and 102 atoms; the film is strained by −3.1% and −4.2% in the plane and +3.4% along its normal", "values": {"electron_barrier_eV": 1.03, "hole_barrier_eV": 2.17, "work_of_separation_J_per_m2": 4.55, "shortest_distance_across_A": 2.35, "interface_dipole_eV": 0.53}, "standard_errors": {}, "definitions": {"electron_barrier_eV": "The substrate's conduction edge less the Fermi level.", "hole_barrier_eV": "The Fermi level less the substrate's valence edge.", "work_of_separation_J_per_m2": "The energy to part the interface into two relaxed slabs, with the film still strained.", "shortest_distance_across_A": "The shortest distance between an atom of the substrate and one of the film.", "interface_dipole_eV": "How far joining raises the film's levels against the substrate's, from where a common vacuum level puts them."}, "search": ["the learned potential PET-MAD, with D3's dispersion, relaxed 32 placings of 2 pairs of endings, and has a work of separation of 5.54 J/m² for this one", "B₆P ends, before relaxing and in one cell of its face, in B₃, P at 0.7 Å, B₃ at 1.1 Å, B₃ at 1.7 Å", "Ta₄AlC₃ ends, before relaxing and in one cell of its face, in Ta, C at 1.2 Å, Ta at 2.5 Å"], "other_endings": [], "bonding": "shortest distance across 2.35 Å (Ta–B, the film's atom first); contacts within 1.17 times their covalent radii and 0.7 Å of both atoms' shortest: Ta–B 25.6 per nm² at 2.35–2.78 Å, Ta–P 9.6 per nm² at 2.58–3.02 Å", "structure": {"cell_A": [[5.234, 0.0, 0.0], [0.0, 5.972, 0.0], [0.0, 0.0, 43.2]], "symbols": "B B B P B B B B B B P B B B B B B P B B B B B B P B B B B B B P B B B B B B P B B B B B B P B B B B B B P B B B B B B P B B B B B B P B B B Al Ta C Ta C Ta C Ta Al Ta C Ta C Ta C Ta Al Ta C Ta C Ta C Ta Al Ta C Ta C Ta C Ta", "substrate_atoms": 70, "positions_from_the_learned_potential_A": [[3.92, 2.99, 6.57], [0.07, 2.18, 6.68], [0.07, 3.8, 6.68], [2.77, 0.0, 6.93], [3.85, 1.52, 7.44], [3.85, 4.46, 7.44], [1.21, 2.99, 7.77], [2.89, 2.99, 7.94], [0.22, 4.43, 8.26], [0.23, 1.54, 8.25], [1.27, 0.0, 8.58], [3.98, 3.92, 9.15], [3.98, 2.05, 9.14], [0.23, 2.99, 9.27], [2.07, 0.0, 10.3], [3.54, 5.03, 10.4], [3.55, 0.94, 10.4], [1.08, 2.98, 10.99], [2.08, 4.58, 11.34], [2.08, 1.39, 11.34], [4.62, 0.0, 11.62], [1.11, 0.0, 11.82], [3.65, 1.39, 12.11], [3.65, 4.58, 12.11], [4.64, 2.99, 12.46], [2.18, 0.94, 13.04], [2.18, 5.03, 13.04], [3.67, 0.0, 13.15], [0.23, 2.99, 14.18], [1.72, 2.05, 14.29], [1.72, 3.92, 14.29], [4.5, 0.0, 14.88], [0.25, 1.59, 15.23], [0.25, 4.38, 15.23], [2.79, 2.99, 15.51], [4.51, 2.99, 15.71], [1.82, 4.38, 16.0], [1.82, 1.59, 16.0], [2.81, 0.0, 16.35], [0.35, 3.92, 16.93], [0.35, 2.05, 16.93], [1.84, 2.99, 17.05], [3.64, 0.0, 18.07], [5.13, 5.03, 18.18], [5.13, 0.94, 18.18], [2.67, 2.99, 18.77], [3.66, 4.58, 19.12], [3.66, 1.39, 19.12], [0.97, 0.0, 19.4], [2.69, 0.0, 19.6], [5.23, 1.39, 19.89], [5.23, 4.58, 19.89], [0.99, 2.98, 20.24], [3.76, 0.94, 20.82], [3.76, 5.03, 20.82], [0.01, 5.97, 20.92], [1.84, 2.98, 21.95], [3.32, 2.04, 22.08], [3.32, 3.93, 22.08], [0.86, 5.97, 22.61], [1.84, 1.57, 22.99], [1.84, 4.4, 22.99], [4.38, 2.98, 23.25], [0.86, 2.98, 23.47], [3.43, 4.41, 23.83], [3.43, 1.56, 23.83], [4.5, 5.97, 24.29], [1.9, 3.91, 24.66], [1.9, 2.05, 24.67], [3.5, 2.98, 24.77], [4.31, 5.97, 36.63], [3.43, 4.49, 34.4], [5.17, 4.48, 33.13], [4.29, 0.0, 31.8], [3.41, 4.48, 30.46], [5.15, 4.49, 29.11], [4.3, 0.0, 27.77], [3.38, 4.48, 26.52], [4.31, 2.98, 36.63], [3.43, 1.5, 34.4], [5.17, 1.5, 33.13], [4.29, 2.99, 31.8], [3.41, 1.5, 30.46], [5.15, 1.49, 29.11], [4.26, 2.99, 27.8], [3.38, 1.5, 26.52], [1.7, 1.49, 36.63], [0.81, 0.01, 34.4], [2.55, 0.0, 33.13], [1.68, 1.5, 31.8], [0.8, 0.0, 30.46], [2.55, 0.0, 29.11], [1.64, 1.48, 27.79], [0.77, 0.0, 26.42], [1.7, 4.48, 36.63], [0.81, 2.99, 34.4], [2.55, 2.99, 33.13], [1.68, 4.48, 31.8], [0.8, 2.99, 30.46], [2.53, 2.99, 29.1], [1.64, 4.5, 27.78], [0.77, 2.99, 26.55]], "relaxed_positions_A": [[3.92, 2.99, 6.57], [0.07, 2.18, 6.68], [0.07, 3.8, 6.68], [2.77, 0.0, 6.93], [3.85, 1.52, 7.44], [3.85, 4.46, 7.44], [1.21, 2.99, 7.77], [2.89, 2.99, 7.94], [0.22, 4.43, 8.26], [0.23, 1.54, 8.25], [1.27, 0.0, 8.58], [3.98, 3.92, 9.15], [3.98, 2.05, 9.14], [0.23, 2.99, 9.27], [2.07, 0.0, 10.3], [3.54, 5.03, 10.4], [3.55, 0.94, 10.4], [1.08, 2.98, 10.99], [2.08, 4.58, 11.34], [2.08, 1.39, 11.34], [4.62, 0.0, 11.62], [1.11, 0.0, 11.82], [3.65, 1.39, 12.11], [3.65, 4.58, 12.11], [4.64, 2.99, 12.46], [2.18, 0.94, 13.04], [2.18, 5.03, 13.04], [3.67, 0.0, 13.15], [0.23, 2.99, 14.18], [1.72, 2.05, 14.29], [1.72, 3.92, 14.29], [4.5, 0.0, 14.88], [0.25, 1.59, 15.23], [0.25, 4.38, 15.23], [2.79, 2.99, 15.51], [4.51, 2.99, 15.71], [1.82, 4.38, 16.0], [1.82, 1.59, 16.0], [2.81, 0.0, 16.35], [0.35, 3.92, 16.93], [0.35, 2.05, 16.93], [1.84, 2.99, 17.05], [3.64, 0.0, 18.07], [5.13, 5.03, 18.18], [5.13, 0.94, 18.18], [2.67, 2.99, 18.77], [3.66, 4.58, 19.12], [3.66, 1.39, 19.12], [0.97, 0.0, 19.4], [2.69, 0.0, 19.6], [5.23, 1.39, 19.89], [5.23, 4.58, 19.89], [0.99, 2.99, 20.25], [3.76, 0.93, 20.83], [3.76, 5.04, 20.83], [0.03, 5.97, 20.93], [1.84, 2.99, 21.96], [3.32, 2.04, 22.09], [3.32, 3.93, 22.09], [0.85, 5.97, 22.63], [1.84, 1.57, 23.01], [1.84, 4.4, 23.01], [4.37, 2.99, 23.29], [0.85, 2.99, 23.46], [3.42, 4.42, 23.84], [3.42, 1.55, 23.84], [4.5, 5.97, 24.33], [1.89, 3.88, 24.67], [1.89, 2.09, 24.67], [3.47, 2.99, 24.81], [4.19, 5.97, 36.71], [3.3, 4.48, 34.47], [5.04, 4.48, 33.2], [4.16, -0.0, 31.88], [3.29, 4.48, 30.52], [5.03, 4.48, 29.17], [4.16, 0.0, 27.83], [3.24, 4.47, 26.62], [4.19, 2.98, 36.71], [3.3, 1.5, 34.47], [5.04, 1.49, 33.2], [4.16, 2.99, 31.88], [3.29, 1.49, 30.52], [5.03, 1.49, 29.17], [4.15, 2.99, 27.86], [3.24, 1.51, 26.62], [1.57, 1.49, 36.71], [0.68, 0.0, 34.47], [2.42, 0.0, 33.2], [1.55, 1.49, 31.88], [0.67, 0.0, 30.52], [2.42, 0.0, 29.18], [1.51, 1.49, 27.84], [0.63, 0.0, 26.52], [1.57, 4.47, 36.71], [0.68, 2.99, 34.47], [2.42, 2.99, 33.2], [1.55, 4.48, 31.88], [0.66, 2.99, 30.53], [2.4, 2.99, 29.18], [1.51, 4.48, 27.84], [0.66, 2.99, 26.59]], "largest_force_eV_per_A": 0.066}, "run_times": ["structure search with the learned potential PET-MAD and D3 (102 atoms): 289 s on 16 vCPUs (AMD EPYC).", "r²SCAN+rVV10 potentials and edges of a bulk crystal in our DFT code (14 atoms): 3 s on 16 vCPUs (AMD EPYC).", "HSE06 band edges of a bulk crystal in our DFT code (14 atoms): 8 s on 16 vCPUs (AMD EPYC).", "r²SCAN+rVV10 relaxation of a slab in our DFT code, 3 runs (32 to 102 atoms): 27 to 184 s each on 16 vCPUs (AMD EPYC).", "r²SCAN+rVV10 single point of a slab in our DFT code, 3 runs (32 to 102 atoms): 12 to 104 s each on 16 vCPUs (AMD EPYC, Intel Xeon)."]}